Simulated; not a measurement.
{"material": "amorphous Si₆₀Sr₄₀ oxynitride with 8% N", "family": "silicate, aluminate and oxynitride glasses", "design": {"Al": 0, "Mg": 0, "Sr": 40, "La": 0, "Y": 0, "Sc": 0, "Ta": 0, "Ti": 0, "nitrogen": 8}, "nominal_atomic_percent": {"Si": 23.64, "Sr": 15.76, "O": 55.76, "N": 4.85}, "method": "One small cell of this glass, which a learned potential quenched from the melt. r²SCAN in the DFT code relaxed the atoms without spin, in a cell whose volume the potential had set, and HSE06 was run on the result. A gap lies between a cell's highest filled and lowest empty levels at Γ, so tail and defect states count. The formation energy is from the elements' crystals and O₂ and N₂ molecules, with no correction. The quench is many orders of magnitude faster than any real melt's, and the glass has no hydrogen or pores, so a deposited film may be denser or lighter. This composition may crystallise, unmix or lose nitrogen when it is really melted.", "check_against_measurements": "None of these values has been checked against measurements.", "atoms_in_the_cell": {"N": 4, "O": 44, "Si": 19, "Sr": 12}, "shows_crystalline_order": false, "formation_energy_ev_per_atom": -2.932, "r2scan_gap_ev": 4.251, "hse06_gap_ev": 5.227, "relaxation": {"converged": true, "steps": 9, "energy_change_ev": -0.136, "largest_force_left_ev_per_angstrom": 0.038}, "structure_from_the_learned_potential": {"cubic_cell_side_angstrom": 10.56, "positions_angstrom": {"N": [[0.61, 4.507, 7.277], [2.817, 7.215, 10.322], [5.485, 8.067, 10.044], [4.727, 5.837, 8.54]], "O": [[7.892, 7.536, 0.6], [5.052, 3.221, 7.562], [7.725, 2.929, 3.279], [10.342, 10.099, 7.455], [0.447, 0.724, 9.712], [6.352, 9.393, 1.579], [8.809, 8.558, 2.745], [4.878, 0.487, 7.427], [5.805, 3.994, 2.106], [9.615, 6.052, 2.171], [5.641, 1.325, 2.405], [10.048, 6.053, 9.156], [5.681, 6.703, 1.858], [2.209, 8.532, 3.182], [5.584, 5.381, 5.965], [1.414, 7.122, 7.003], [6.97, 1.614, 6.558], [2.173, 0.553, 2.258], [7.417, 6.857, 8.431], [9.784, 2.189, 7.564], [2.209, 4.847, 9.328], [4.586, 2.126, 5.206], [3.801, 5.443, 3.08], [3.098, 4.908, 6.584], [7.003, 7.554, 4.497], [7.456, 2.162, 0.789], [1.015, 1.294, 4.551], [3.542, 9.55, 0.9], [3.432, 9.419, 8.849], [1.447, 5.656, 4.779], [7.027, 10.157, 3.914], [8.486, 4.556, 7.638], [5.477, 8.392, 7.459], [4.091, 4.908, 0.472], [4.41, 9.778, 3.312], [1.395, 2.987, 2.379], [0.126, 3.598, 9.941], [7.869, 4.769, 10.145], [10.398, 8.245, 0.757], [8.483, 0.486, 9.034], [9.349, 3.683, 5.356], [10.051, 1.201, 2.391], [3.373, 9.184, 6.117], [9.0, 9.264, 5.251]], "Si": [[3.806, 8.539, 10.213], [10.003, 0.773, 8.449], [0.971, 1.498, 2.959], [4.214, 9.55, 7.399], [5.838, 10.351, 2.811], [9.736, 3.708, 6.885], [6.668, 2.587, 2.128], [2.991, 9.705, 2.438], [5.798, 7.184, 8.597], [4.837, 5.26, 1.881], [6.349, 7.881, 0.925], [0.608, 4.767, 8.972], [8.43, 5.613, 8.938], [5.364, 1.851, 6.543], [1.575, 5.662, 6.373], [9.251, 7.481, 1.558], [3.469, 5.789, 9.778], [4.652, 4.802, 7.124], [7.977, 8.76, 4.135]], "Sr": [[9.407, 3.71, 1.418], [1.006, 9.208, 5.449], [2.802, 3.468, 4.448], [0.826, 8.385, 9.086], [4.483, 7.38, 4.74], [7.654, 9.729, 7.208], [1.561, 6.369, 2.379], [8.91, 1.409, 4.746], [8.919, 10.478, 0.81], [7.525, 5.065, 4.573], [7.269, 2.647, 8.976], [2.026, 2.224, 0.087]]}}, "structure_relaxed_by_dft": {"cubic_cell_side_angstrom": 10.56, "positions_angstrom": {"N": [[0.602, 4.511, 7.281], [2.822, 7.249, 10.384], [5.495, 8.06, 10.033], [4.696, 5.852, 8.548]], "O": [[7.904, 7.534, 0.6], [5.078, 3.217, 7.574], [7.661, 2.966, 3.297], [10.357, 10.09, 7.467], [0.471, 0.758, 9.698], [6.305, 9.295, 1.649], [8.825, 8.605, 2.735], [4.937, 0.471, 7.449], [5.709, 3.894, 2.008], [9.638, 6.094, 2.172], [5.649, 1.283, 2.382], [10.01, 6.065, 9.143], [5.708, 6.606, 1.78], [2.172, 8.538, 3.164], [5.599, 5.407, 6.02], [1.495, 7.102, 7.022], [6.998, 1.625, 6.562], [2.106, 0.524, 2.214], [7.407, 6.835, 8.396], [9.794, 2.168, 7.538], [2.163, 4.93, 9.325], [4.59, 2.076, 5.225], [3.83, 5.439, 3.095], [3.116, 4.864, 6.581], [7.026, 7.546, 4.478], [7.484, 2.159, 0.805], [1.04, 1.293, 4.53], [3.579, 9.567, 0.908], [3.45, 9.403, 8.849], [1.441, 5.593, 4.784], [6.986, 10.153, 3.932], [8.493, 4.52, 7.637], [5.482, 8.375, 7.439], [4.005, 4.891, 0.467], [4.352, 9.806, 3.335], [1.429, 2.992, 2.365], [0.109, 3.638, 9.962], [7.82, 4.778, 10.136], [10.382, 8.288, 0.714], [8.503, 0.492, 9.035], [9.393, 3.668, 5.34], [10.025, 1.285, 2.405], [3.387, 9.221, 6.129], [8.993, 9.317, 5.231]], "Si": [[3.824, 8.555, 10.228], [10.018, 0.771, 8.445], [0.961, 1.524, 2.947], [4.233, 9.557, 7.405], [5.799, 10.314, 2.829], [9.754, 3.683, 6.87], [6.652, 2.563, 2.122], [2.959, 9.709, 2.426], [5.796, 7.179, 8.579], [4.81, 5.215, 1.854], [6.357, 7.83, 0.916], [0.573, 4.788, 8.966], [8.41, 5.589, 8.926], [5.395, 1.844, 6.543], [1.6, 5.641, 6.376], [9.264, 7.52, 1.553], [3.44, 5.825, 9.794], [4.653, 4.79, 7.145], [7.974, 8.776, 4.121]], "Sr": [[9.383, 3.747, 1.455], [1.028, 9.322, 5.445], [2.821, 3.422, 4.448], [0.847, 8.356, 9.055], [4.486, 7.36, 4.791], [7.665, 9.747, 7.209], [1.562, 6.34, 2.424], [8.885, 1.42, 4.733], [9.003, 10.512, 0.796], [7.554, 5.066, 4.676], [7.263, 2.648, 8.995], [2.035, 2.289, 0.058]]}}, "run_times": ["a learned potential's quench at 7 K/ps in LAMMPS, 4 melts to a run, 4 runs (399 to 401 atoms): 2,078 to 3,689 s each on 4 vCPUs (AMD EPYC, Intel Xeon).", "a learned potential's quench of 6 small cells in LAMMPS (81 atoms): 128 s on 4 vCPUs (AMD EPYC).", "r²SCAN relaxation, 6 runs (79 to 81 atoms): 42 to 92 s each on 16 vCPUs (Intel Xeon).", "r²SCAN single point, 6 runs (79 to 81 atoms): 9 to 19 s each on 16 vCPUs (Intel Xeon).", "HSE06 single point, 6 runs (79 to 81 atoms): 11 to 42 s each on 16 vCPUs (AMD EPYC, Intel Xeon)."]}